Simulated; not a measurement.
{"material": "I-42d MgGeP₂(110) on Fm-3m CaF₂(111)", "family": "junctions of semiconductors and insulators", "design": {"substrate": "CaF2", "film": "MgGeP2", "fit": 1}, "method": "One abrupt interface between two stoichiometric slabs in vacuum, at 0 K, with the film strained to the substrate. Indices are on the axes of each space group's standard setting. Each crystal was relaxed beforehand in r²SCAN+rVV10 in VASP. The learned potential PET-MAD ranked its faces and endings, and with D3 chose the arrangement, and but for magnetic metals and some other magnets set the film's thinning and inner displacements and each slab's far face, which DFT holds as they are. r²SCAN+rVV10 in our DFT code (PAW, 480 eV, dipole correction) relaxed up to 6 Å on each side of the interface, and the same atoms of each slab alone, for up to three pairs of endings. The values are those of the pair with the highest work of separation less the cost of its two cuts, which is the potential's less what the bare slabs gain in DFT. Band edges are those of the unstrained bulk crystals in HSE06, plus any spin–orbit shift from r²SCAN in VASP, lined up by the atoms' potentials in each slab's middle, and followed to the interface along any field there.", "check_against_measurements": {"summary": "The valence offsets were compared with published measurements on 103 pairs, whatever face was measured, and the conduction offsets on 40, many of them derived from measured gaps. They were 0.91 and 0.93 eV off (root mean square). Half of the valence offsets were within 0.38 eV, but 19 missed by over 1 eV, and the worst by 3.9 eV. Sorted afterwards, those with a face that is said to be made neutral by a partly filled plane, or with a warning of a field, did no better than predicting no change, and those with a gap of over 6 eV were about 1.2 eV off. The work and the dipole are unchecked. About a fifth of the library was added after this comparison: most of its magnets, ordered alloys and semimetals, every crystal of over 24 atoms, and those with Pr, Nd or a noble gas.", "properties": {"valence offset": {"bar": "missed, with a mean error in a change of 0.92 eV, against a bar of 0.35 and 1.76 for predicting no change", "least_change_taken_as_resolved": "0.95 eV"}, "conduction offset": {"bar": "missed, with a mean error in a change of 0.70 eV, against a bar of 0.35 and 1.42 for predicting no change", "least_change_taken_as_resolved": "0.95 eV"}}}, "known_limit": "Our DFT code often warns that a k-mesh, which is shifted off Γ, lacks the crystal's symmetry. For 107 bulk crystals with that warning, the HSE06 gaps were within 0.1 eV of VASP's. Its effect on the slabs is untested.", "warnings": ["Nothing tests how far the two crystals would react in time, or whether this interface could be grown. Other faces, endings or oxygen contents can give very different values."], "substrate": {"formula": "CaF2", "space_group": "Fm-3m", "lattice_lengths_A": [5.427, 5.427, 5.427], "face": "(111)", "cells_in_the_ending": 1, "outer_planes_before_relaxing": "F, Ca at 0.8 Å, F at 1.6 Å", "on_the_relaxed_bare_face": "each element's outermost atom lies at a depth of 0.0 Å for F and 0.8 Å for Ca", "hse06_gap_eV": 9.49, "r2scan_rvv10_gap_without_spin_orbit_coupling_eV": 7.94, "spin_orbit_coupling_included": false, "bare_ionisation_energy_eV": 9.65, "bare_electron_affinity_eV": 0.16}, "film": {"formula": "MgGeP2", "space_group": "I-42d", "lattice_lengths_A": [5.746, 5.746, 10.588], "face": "(110)", "cells_in_the_ending": 1, "outer_planes_before_relaxing": "MgGeP₂, MgGeP₂ at 2.2 Å", "on_the_relaxed_bare_face": "each element's outermost atom lies at a depth of 0.0 Å for P, 0.7 Å for Mg and 0.8 Å for Ge", "note": "The lattice lengths are the unstrained crystal's, and the bare levels the strained film's.", "hse06_gap_eV": 2.09, "r2scan_rvv10_gap_without_spin_orbit_coupling_eV": 1.67, "spin_orbit_coupling_included": true, "bare_ionisation_energy_eV": 5.87, "bare_electron_affinity_eV": 3.78}, "fit": "2 cells of MgGeP₂(110) on 7 of CaF₂(111), with [1-1-1] along [1-21], in 89.3 Å² and 198 atoms; the film is strained by +4.2% and −0.4% in the plane and −1.2% along its normal", "values": {"valence_offset_eV": 4.72, "conduction_offset_eV": -2.68, "work_of_separation_J_per_m2": 0.46, "shortest_distance_across_A": 1.92, "interface_dipole_eV": 0.94, "alignment": "straddling (type I), with the lower conduction edge in MgGeP₂ and the higher valence edge in MgGeP₂"}, "standard_errors": {}, "definitions": {"valence_offset_eV": "The film's valence edge less the substrate's.", "conduction_offset_eV": "The film's conduction edge less the substrate's.", "work_of_separation_J_per_m2": "The energy to part the interface into two relaxed slabs, with the film still strained.", "shortest_distance_across_A": "The shortest distance between an atom of the substrate and one of the film.", "interface_dipole_eV": "How far joining raises the film's levels against the substrate's, from where a common vacuum level puts them."}, "search": ["the learned potential PET-MAD, with D3's dispersion, relaxed 32 placings, and has a work of separation of 0.56 J/m² for this one", "CaF₂ ends, before relaxing and in one cell of its face, in F, Ca at 0.8 Å, F at 1.6 Å", "MgGeP₂ ends, before relaxing and in one cell of its face, in MgGeP₂, MgGeP₂ at 2.2 Å"], "other_endings": [], "bonding": "shortest distance across 1.92 Å (Mg–F, the film's atom first); contacts within 1.17 times their covalent radii and 0.7 Å of both atoms' shortest: Mg–F 2.2 per nm² at 1.92 Å, P–Ca 2.2 per nm² at 3.11–3.28 Å", "structure": {"cell_A": [[0.0, 6.647, 0.0], [-13.431, -3.323, 0.0], [0.0, 0.0, 50.4]], "symbols": "F Ca F F Ca F F Ca F F Ca F F Ca F F Ca F F Ca F F Ca F F Ca F F Ca F F Ca F F Ca F F Ca F F Ca F F Ca F F Ca F F Ca F F Ca F F Ca F F Ca F F Ca F F Ca F F Ca F F Ca F F Ca F F Ca F F Ca F F Ca F F Ca F F Ca F F Ca F F Ca F F Ca F F Ca F F Ca F F Ca F F Ca F F Ca F F Ca F F Ca F F Ca F F Ca F P Mg Ge P P Mg Ge P P Mg Ge P P Mg Ge P P Mg Ge P P Mg Ge P P Mg Ge P P Mg Ge P P Mg Ge P P Mg Ge P P Mg Ge P P Mg Ge P P Mg Ge P P Mg Ge P P Mg Ge P P Mg Ge P P Mg Ge P P Mg Ge P", "substrate_atoms": 126, "positions_from_the_learned_potential_A": [[-11.51, 0.0, 7.12], [-9.59, 1.11, 7.93], [-11.51, 2.22, 8.72], [-9.59, 1.11, 10.26], [-11.52, 2.21, 11.05], [-11.51, -0.0, 11.83], [-11.51, 2.22, 13.4], [-11.51, -0.0, 14.19], [-9.59, 1.11, 14.97], [-11.51, -0.0, 16.54], [-9.59, 1.11, 17.32], [-11.51, 2.22, 18.1], [-9.56, 1.13, 19.73], [-11.5, 2.23, 20.44], [-11.51, -0.01, 21.19], [-11.39, 2.25, 22.75], [-11.58, 0.01, 23.46], [-10.21, 1.38, 25.02], [-7.67, 0.0, 7.12], [-5.75, 1.11, 7.93], [-7.67, 2.22, 8.72], [-5.76, 1.11, 10.26], [-7.68, 2.21, 11.05], [-7.67, -0.0, 11.83], [-7.67, 2.22, 13.4], [-7.67, 0.0, 14.19], [-5.76, 1.11, 14.97], [-7.67, 0.0, 16.54], [-5.76, 1.11, 17.32], [-7.67, 2.22, 18.1], [-5.77, 1.12, 19.69], [-7.69, 2.24, 20.47], [-7.57, -0.03, 21.3], [-7.85, 2.1, 22.99], [-7.5, -0.07, 23.54], [-5.71, 1.04, 24.38], [-9.59, 3.33, 7.12], [-7.67, 4.43, 7.93], [-9.59, -1.11, 8.72], [-7.67, 4.43, 10.26], [-9.6, -1.11, 11.05], [-9.59, 3.32, 11.83], [-9.59, -1.11, 13.4], [-9.59, 3.32, 14.19], [-7.67, 4.43, 14.97], [-9.59, 3.32, 16.54], [-7.67, 4.43, 17.32], [-9.59, -1.11, 18.1], [-7.66, 4.44, 19.69], [-9.57, -1.09, 20.45], [-9.54, 3.43, 21.34], [-9.57, -0.88, 22.9], [-9.67, 3.44, 23.71], [-7.69, 4.49, 24.23], [-3.83, 0.0, 7.12], [-1.92, 1.11, 7.93], [-3.83, 2.22, 8.72], [-1.92, 1.11, 10.26], [-3.84, 2.21, 11.05], [-3.84, -0.0, 11.83], [-3.84, 2.22, 13.4], [-3.84, 0.0, 14.19], [-1.92, 1.11, 14.97], [-3.84, 0.0, 16.54], [-1.92, 1.11, 17.32], [-3.84, 2.22, 18.1], [-1.94, 1.09, 19.69], [-3.86, 2.21, 20.43], [-3.86, 0.04, 21.26], [-3.86, 2.28, 22.78], [-3.77, 0.15, 23.62], [-1.82, 1.13, 24.34], [-5.75, 3.33, 7.12], [-3.84, 4.43, 7.93], [-5.75, -1.11, 8.72], [-3.84, 4.43, 10.26], [-5.76, -1.11, 11.05], [-5.76, 3.32, 11.83], [-5.76, -1.11, 13.4], [-5.76, 3.32, 14.19], [-3.84, 4.43, 14.97], [-5.76, 3.32, 16.54], [-3.84, 4.43, 17.32], [-5.76, -1.11, 18.1], [-3.86, 4.42, 19.7], [-5.72, -1.13, 20.45], [-5.85, 3.3, 21.34], [-5.51, -1.23, 22.97], [-5.84, 3.22, 23.67], [-3.77, 3.53, 25.08], [-13.43, -3.32, 7.12], [-11.51, -2.22, 7.93], [-13.43, -1.11, 8.72], [-11.51, -2.22, 10.26], [-0.0, 2.21, 11.05], [-13.43, 3.32, 11.83], [-13.43, -1.11, 13.4], [0.0, 0.0, 14.19], [-11.51, -2.22, 14.97], [0.0, 0.0, 16.54], [-11.51, -2.22, 17.32], [-13.43, -1.11, 18.1], [-11.5, -2.23, 19.7], [-0.02, 2.21, 20.4], [-0.04, 6.58, 21.24], [-0.01, 2.15, 22.69], [-13.42, 3.32, 23.51], [-11.62, -2.16, 24.31], [-1.91, 3.33, 7.12], [-13.43, 1.11, 7.93], [-1.91, 5.54, 8.72], [-13.43, 1.11, 10.26], [-1.92, 5.54, 11.05], [-1.92, 3.32, 11.83], [-1.92, 5.54, 13.4], [-1.92, 3.32, 14.19], [-13.43, 1.11, 14.97], [-1.92, 3.32, 16.54], [0.0, 4.43, 17.32], [-1.92, 5.54, 18.1], [-0.0, 4.43, 19.68], [-1.94, 5.52, 20.45], [-1.93, 3.32, 21.22], [-2.14, 5.47, 22.88], [-1.89, 3.27, 23.55], [-0.0, 4.44, 23.88], [-3.21, 0.27, 43.28], [-11.0, 0.81, 42.62], [-1.16, 0.03, 42.51], [-0.15, 4.63, 42.94], [-13.39, -1.94, 41.09], [-10.82, -2.25, 41.03], [-0.74, 3.58, 40.95], [-3.1, 3.73, 40.78], [-13.18, 1.23, 39.04], [-0.74, 0.26, 38.9], [-10.81, 1.09, 38.9], [-3.34, 0.53, 38.83], [-3.33, 3.87, 37.02], [-0.75, 3.57, 36.91], [-10.79, -2.23, 36.9], [-13.16, -2.09, 36.79], [-3.09, 0.41, 35.01], [-10.82, 1.08, 34.89], [-0.72, 0.26, 34.9], [-13.4, 1.38, 34.78], [-13.4, -1.94, 33.0], [-10.82, -2.24, 32.9], [-0.72, 3.59, 32.88], [-3.09, 3.73, 32.77], [-13.16, 1.24, 31.0], [-0.74, 0.28, 30.86], [-10.79, 1.08, 30.88], [-3.32, 0.54, 30.77], [-3.32, 3.86, 28.97], [-0.75, 3.6, 28.86], [-10.79, -2.26, 28.84], [-13.15, -2.03, 28.71], [-3.13, 0.29, 26.91], [-10.81, 1.04, 26.8], [-0.86, -0.17, 27.34], [-0.01, 4.59, 26.66], [-9.92, -1.39, 43.28], [-4.28, 2.47, 42.62], [-7.87, -1.63, 42.51], [-6.86, 2.97, 42.94], [-6.67, -0.28, 41.09], [-4.1, -0.59, 41.03], [-7.46, 1.92, 40.95], [-9.82, 2.07, 40.78], [-6.46, 2.89, 39.04], [-7.46, -1.4, 38.9], [-4.1, 2.75, 38.9], [-10.06, -1.13, 38.83], [-10.04, 2.21, 37.02], [-7.46, 1.91, 36.91], [-4.08, -0.57, 36.9], [-6.44, -0.43, 36.79], [-9.8, -1.26, 35.01], [-4.11, 2.75, 34.89], [-7.44, -1.4, 34.9], [-6.69, 3.04, 34.78], [-6.68, -0.28, 33.0], [-4.11, -0.58, 32.9], [-7.44, 1.93, 32.88], [-9.8, 2.06, 32.77], [-6.45, 2.88, 30.99], [-7.47, -1.41, 30.88], [-4.07, 2.75, 30.87], [-10.05, -1.13, 30.76], [-10.04, 2.18, 28.98], [-7.46, 1.88, 28.87], [-4.08, -0.59, 28.85], [-6.44, -0.42, 28.74], [-9.77, -1.43, 26.9], [-4.15, 2.76, 26.78], [-7.55, 4.76, 27.38], [-6.74, 2.85, 26.68]], "relaxed_positions_A": [[-11.51, 0.0, 7.12], [-9.59, 1.11, 7.93], [-11.51, 2.22, 8.72], [-9.59, 1.11, 10.26], [-11.52, 2.21, 11.05], [-11.51, -0.0, 11.83], [-11.51, 2.22, 13.4], [-11.51, 0.0, 14.19], [-9.59, 1.11, 14.97], [-11.51, 0.0, 16.54], [-9.59, 1.11, 17.32], [-11.51, 2.22, 18.1], [-9.56, 1.13, 19.7], [-11.5, 2.23, 20.45], [-11.51, -0.0, 21.17], [-11.34, 2.25, 22.73], [-11.57, 0.01, 23.45], [-10.22, 1.37, 24.97], [-7.67, 0.0, 7.12], [-5.75, 1.11, 7.93], [-7.67, 2.22, 8.72], [-5.76, 1.11, 10.26], [-7.68, 2.21, 11.05], [-7.67, -0.0, 11.83], [-7.67, 2.22, 13.4], [-7.67, 0.0, 14.19], [-5.76, 1.11, 14.97], [-7.67, 0.0, 16.54], [-5.76, 1.11, 17.32], [-7.67, 2.22, 18.1], [-5.77, 1.12, 19.67], [-7.69, 2.24, 20.49], [-7.57, -0.03, 21.27], [-7.85, 2.1, 22.93], [-7.51, -0.05, 23.53], [-5.71, 1.05, 24.3], [-9.59, 3.33, 7.12], [-7.67, 4.43, 7.93], [-9.59, -1.11, 8.72], [-7.67, 4.43, 10.26], [-9.6, -1.11, 11.05], [-9.59, 3.32, 11.83], [-9.59, -1.11, 13.4], [-9.59, 3.32, 14.19], [-7.67, 4.43, 14.97], [-9.59, 3.32, 16.54], [-7.67, 4.43, 17.32], [-9.59, -1.11, 18.1], [-7.65, 4.44, 19.66], [-9.57, -1.09, 20.46], [-9.54, 3.43, 21.29], [-9.57, -0.87, 22.86], [-9.65, 3.43, 23.74], [-7.68, 4.49, 24.11], [-3.83, 0.0, 7.12], [-1.92, 1.11, 7.93], [-3.83, 2.22, 8.72], [-1.92, 1.11, 10.26], [-3.84, 2.21, 11.05], [-3.84, -0.0, 11.83], [-3.84, 2.22, 13.4], [-3.84, 0.0, 14.19], [-1.92, 1.11, 14.97], [-3.84, 0.0, 16.54], [-1.92, 1.11, 17.32], [-3.84, 2.22, 18.1], [-1.93, 1.09, 19.66], [-3.85, 2.21, 20.44], [-3.85, 0.05, 21.22], [-3.84, 2.28, 22.74], [-3.77, 0.16, 23.63], [-1.81, 1.12, 24.28], [-5.75, 3.33, 7.12], [-3.84, 4.43, 7.93], [-5.75, -1.11, 8.72], [-3.84, 4.43, 10.26], [-5.76, -1.11, 11.05], [-5.76, 3.32, 11.83], [-5.76, -1.11, 13.4], [-5.76, 3.32, 14.19], [-3.84, 4.43, 14.97], [-5.76, 3.32, 16.54], [-3.84, 4.43, 17.32], [-5.76, -1.11, 18.1], [-3.86, 4.42, 19.68], [-5.72, -1.12, 20.46], [-5.83, 3.3, 21.3], [-5.5, -1.22, 22.93], [-5.82, 3.24, 23.65], [-3.8, 3.5, 25.04], [-13.43, -3.32, 7.12], [-11.51, -2.22, 7.93], [-13.43, -1.11, 8.72], [-11.51, -2.22, 10.26], [-0.0, 2.21, 11.05], [-13.43, 3.32, 11.83], [-13.43, -1.11, 13.4], [0.0, 0.0, 14.19], [-11.51, -2.22, 14.97], [0.0, 0.0, 16.54], [-11.51, -2.22, 17.32], [-13.43, -1.11, 18.1], [-11.5, -2.23, 19.68], [-0.02, 2.21, 20.41], [-0.03, 6.57, 21.23], [-0.01, 2.13, 22.67], [-13.4, 3.32, 23.52], [-11.6, -2.16, 24.26], [-1.91, 3.33, 7.12], [-13.43, 1.11, 7.93], [-1.91, 5.54, 8.72], [-13.43, 1.11, 10.26], [-1.92, 5.54, 11.05], [-1.92, 3.32, 11.83], [-1.92, 5.54, 13.4], [-1.92, 3.32, 14.19], [-13.43, 1.11, 14.97], [-1.92, 3.32, 16.54], [0.0, 4.43, 17.32], [-1.92, 5.54, 18.1], [-0.0, 4.43, 19.65], [-1.94, 5.52, 20.47], [-1.92, 3.31, 21.2], [-2.19, 5.45, 22.85], [-1.89, 3.27, 23.56], [-0.01, 4.44, 23.68], [-3.22, 0.27, 43.21], [-11.01, 0.8, 42.55], [-1.17, 0.03, 42.44], [-0.16, 4.62, 42.87], [-13.4, -1.94, 41.02], [-10.83, -2.25, 40.96], [-0.75, 3.58, 40.87], [-3.12, 3.73, 40.7], [-13.19, 1.23, 38.97], [-0.75, 0.26, 38.83], [-10.82, 1.08, 38.83], [-3.36, 0.53, 38.76], [-3.34, 3.87, 36.94], [-0.76, 3.57, 36.84], [-10.81, -2.23, 36.83], [-13.17, -2.09, 36.71], [-3.1, 0.4, 34.94], [-10.83, 1.08, 34.81], [-0.73, 0.26, 34.83], [-13.41, 1.38, 34.71], [-13.41, -1.94, 32.93], [-10.83, -2.25, 32.83], [-0.73, 3.59, 32.81], [-3.1, 3.72, 32.7], [-13.17, 1.23, 30.92], [-0.75, 0.27, 30.78], [-10.81, 1.07, 30.82], [-3.33, 0.53, 30.69], [-3.33, 3.84, 28.91], [-0.76, 3.63, 28.77], [-10.79, -2.27, 28.76], [-13.17, -2.04, 28.61], [-3.15, 0.27, 26.84], [-10.8, 1.03, 26.77], [-0.88, -0.17, 27.25], [-0.03, 4.59, 26.52], [-9.93, -1.39, 43.21], [-4.3, 2.47, 42.55], [-7.88, -1.63, 42.44], [-6.88, 2.96, 42.87], [-6.68, -0.28, 41.02], [-4.11, -0.59, 40.96], [-7.47, 1.92, 40.87], [-9.83, 2.07, 40.7], [-6.48, 2.89, 38.97], [-7.47, -1.4, 38.83], [-4.11, 2.75, 38.83], [-10.07, -1.13, 38.76], [-10.05, 2.21, 36.94], [-7.48, 1.91, 36.84], [-4.09, -0.57, 36.83], [-6.46, -0.43, 36.71], [-9.81, -1.26, 34.94], [-4.12, 2.74, 34.81], [-7.45, -1.4, 34.83], [-6.7, 3.04, 34.71], [-6.7, -0.28, 32.93], [-4.12, -0.58, 32.83], [-7.45, 1.92, 32.81], [-9.81, 2.06, 32.7], [-6.45, 2.88, 30.92], [-7.49, -1.42, 30.81], [-4.08, 2.74, 30.81], [-10.07, -1.14, 30.68], [-10.05, 2.17, 28.91], [-7.48, 1.89, 28.82], [-4.08, -0.6, 28.79], [-6.45, -0.43, 28.65], [-9.78, -1.46, 26.82], [-4.17, 2.75, 26.77], [-7.55, 4.74, 27.31], [-6.77, 2.82, 26.59]], "largest_force_eV_per_A": 0.063}, "run_times": ["structure search with the learned potential PET-MAD and D3 (198 atoms): 534 s on 16 vCPUs (AMD EPYC).", "r²SCAN+rVV10 potentials and edges of a bulk crystal in our DFT code, 2 runs (3 to 8 atoms): 5 to 9 s each on 16 vCPUs (AMD EPYC, Intel Xeon).", "HSE06 band edges of a bulk crystal in our DFT code, 2 runs (3 to 8 atoms): 5 to 10 s each on 16 vCPUs (AMD EPYC, Intel Xeon).", "r²SCAN+rVV10 relaxation of a slab in our DFT code, 3 runs (72 to 198 atoms): 114 to 910 s each on 16 vCPUs (AMD EPYC, Intel Xeon).", "r²SCAN+rVV10 single point of a slab in our DFT code, 3 runs (72 to 198 atoms): 72 to 430 s each on 16 vCPUs (AMD EPYC, Intel Xeon)."]}